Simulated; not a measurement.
{"property": "segregation of a dopant, solute or vacancy to a planar fault", "host": "InP", "host_structure": "zinc-blende", "fault": "coherent twin boundary on (1 1 1)", "guest": "S on a site of P, at a charge of +1", "series": ["Guests on sites of P at the coherent twin boundary on (1 1 1) in zinc-blende InP"], "definition": "A segregation energy is that of the cell with the guest at a site, less that with it at the reference, 8.2 Å from the fault's middle. A negative one means that the fault binds the guest. The twin is a rotated one, which keeps the crystal's polarity. The cell has a uniform background of opposite charge, and no free carriers. The record is for this charge alone, which needn't be the stable one. The fault is polar: in r²SCAN an electron's potential energy steps by +0.015 eV across it, as the height rises towards the cation face. So a positive guest lies 0.015 eV higher anywhere below the fault, until free carriers screen the step. Its energies are shifted to count from the crystal on the other side, with the repeated cell's own field taken out. Every method takes r²SCAN's step, so they agree more than they otherwise would. ", "method": "r²SCAN in VASP 6.6.1, with plane waves and PAW, in a fixed periodic cell of 240 sites, in which the faults lie 17 Å apart and the guest 14.6 Å from its images. The learned potential PET-MAD, which knows no charge, relaxed 20 starts, with the guest or its neighbours pushed off each site. r²SCAN relaxed every atom, from each ideal site, shaken and without symmetry. It took the PAW files P, In and S, and our own optimiser moved the atoms. Any Bader charges are critic2's, on VASP's grid, and any moments are within the PAW spheres. The plane waves had a cutoff of 350 eV, with Gaussian smearing of 0.01 eV, and energies are taken to zero width. The k-mesh was 2×2×1, shifted off Γ. Each final structure was run with and without spin, unless it had closed shells and a gap of over 0.4 eV, and the lower state kept. HSE06 and PBEsol repeated the main sites as single points on r²SCAN's structures, at 350 and 350 eV. The structures were scaled by 0.998 for PBEsol, which brings the pure host to that functional's own volume. HSE06 began from r²SCAN's spin, at the one k-point (¼, ¼, ¼) and with a coarser grid for the orbitals, and its energies add r²SCAN's change from those to its own mesh and grid. There is no spin–orbit coupling, and no vibration or temperature. Neighbours are listed out to 3.14 Å, or to 1.22 times the nearest one's distance if that is more. The clean fault's and the perfect crystal's values are from smaller cells, with their own meshes and cutoffs. VASP's warning BRMIX is harmless where it comes from starting a charged cell with neutral atoms' densities.", "known_errors": "No segregation energy has been checked against a measurement. Wider or longer cells moved ten guests' energies by 0.003 eV (3%) on average, and at most by 0.019. A search with about three times the starts, and harder shakes, changed one of 32 cases drawn at random by over 0.01 eV: an interstitial H, by 0.08. None of those guests had a lone pair. Any checks and tests that are quoted were made in another program, our DFT code, on like cells. On 33 cases in semiconductors, the two programs' segregation energies differed on average by 0.005 eV (2%) in r²SCAN and 0.004 (2%) in HSE06, and at most by 0.04 of 1.5 eV.", "segregation_energy_on_the_site_nearest_the_fault's_middle_eV": {"r2SCAN": -0.011, "HSE06": -0.009, "PBEsol": -0.012}, "agreement": "A method is within 0.01 of zero, so the sign is unsure. They span 0.003, or 28% of their mean size.", "sites": [{"height_ang": 1.29, "segregation_energy_eV": {"r2SCAN": -0.011, "HSE06": -0.009, "PBEsol": -0.012}, "r2SCAN": {"without_the_guest": {"stacking": "hexagonal", "neighbours_ang": "3 In at 2.574, 1 In at 2.582"}, "neighbours_ang": "3 In at 2.663, 1 In at 2.672", "move_off_the_site_ang": 0.0, "bader_charge_e": -0.9, "gap_on_a_mesh_that_misses_the_band_edges_eV": 1.56}}, {"height_ang": -2.15, "segregation_energy_eV": {"r2SCAN": 0.014, "HSE06": 0.015, "PBEsol": 0.014}, "r2SCAN": {"without_the_guest": {"stacking": "cubic", "neighbours_ang": "4 In at 2.576"}, "neighbours_ang": "3 In at 2.666, 1 In at 2.669", "move_off_the_site_ang": 0.0, "bader_charge_e": -0.9, "gap_on_a_mesh_that_misses_the_band_edges_eV": 1.55}}, {"height_ang": 4.72, "segregation_energy_eV": {"r2SCAN": 0.001}, "r2SCAN": {"without_the_guest": {"stacking": "cubic", "neighbours_ang": "4 In at 2.575"}, "neighbours_ang": "3 In at 2.665, 1 In at 2.668", "move_off_the_site_ang": 0.0, "bader_charge_e": -0.9, "gap_on_a_mesh_that_misses_the_band_edges_eV": 1.55}}, {"height_ang": -5.59, "segregation_energy_eV": {"r2SCAN": 0.015}, "r2SCAN": {"without_the_guest": {"stacking": "cubic", "neighbours_ang": "4 In at 2.575"}, "neighbours_ang": "3 In at 2.665, 1 In at 2.668", "move_off_the_site_ang": 0.0, "bader_charge_e": -0.9, "gap_on_a_mesh_that_misses_the_band_edges_eV": 1.55}}, {"height_ang": 8.15, "role": "the reference", "stands_at_eV": 0.0, "r2SCAN": {"without_the_guest": {"stacking": "cubic", "neighbours_ang": "4 In at 2.575"}, "neighbours_ang": "3 In at 2.664, 1 In at 2.670", "move_off_the_site_ang": 0.0, "bader_charge_e": -0.9, "gap_on_a_mesh_that_misses_the_band_edges_eV": 1.55}}], "clean_fault_r2SCAN": {"energy_mJ_per_m2": 8.3, "expansion_along_the_normal_ang": 0.007, "volume_for_each_site_ang3": 26.29}, "perfect_crystal_r2SCAN": {"space_group": "F-43m (216)", "unstrained_cell_to_which_the_indices_refer": {"a_ang": 5.946, "b_ang": 5.946, "c_ang": 5.946, "alpha": 90.0, "beta": 90.0, "gamma": 90.0}, "bulk_modulus_at_fixed_shape_and_sites_GPa": 70, "unstrained_gap_on_its_own_denser_mesh_eV": 0.94}, "structures_r2SCAN": {"about": "The atoms are those nearest the guest, in Å from it, with z along the fault's normal.", "cell_ang": [[12.614, -7.283, 0.0], [0.0, 14.566, 0.0], [0.0, 0.0, 34.347]], "at_a_height_of_1.29_ang": ["S 0.000 0.000 0.000", "In -2.175 1.255 0.885", "In 2.175 1.256 0.885", "In 0.000 -2.513 0.886", "In -0.001 0.000 -2.672", "P -2.087 1.205 3.436", "P 2.089 1.204 3.435", "P 0.001 -2.412 3.436", "P 2.086 3.647 -0.011", "P 4.201 -0.017 -0.011", "P -4.201 -0.018 -0.011", "P -2.086 3.647 -0.011", "P -2.116 -3.630 -0.011", "P 2.115 -3.630 -0.011", "P 2.112 1.220 -3.430", "P 0.000 -2.440 -3.430", "P -2.113 1.220 -3.430"], "at_the_reference": ["S 0.000 0.000 0.000", "In -2.174 1.255 0.890", "In 2.175 1.255 0.890", "In 0.000 -2.513 0.891", "In -0.001 0.000 -2.670", "P 2.088 1.205 3.440", "P -2.088 1.205 3.439", "P 2.088 3.645 -0.012", "P 4.201 -0.016 -0.012", "P -2.114 -3.631 -0.012", "P 0.000 -2.411 3.440", "P -4.201 -0.015 -0.012", "P -2.088 3.646 -0.012", "P 2.113 -3.632 -0.012", "P -2.112 -1.220 -3.423", "P 2.112 -1.220 -3.423", "P 0.000 2.439 -3.423"]}, "run_times": ["r²SCAN relaxation of the perfect crystal, in VASP (2 atoms): 128 s on 16 vCPUs (AMD EPYC).", "r²SCAN relaxation of a fault, with single points of it and of the perfect crystal, in VASP, 2 runs (20 to 40 atoms): 197 to 671 s each on 32 vCPUs (AMD EPYC).", "a search of a guest's sites and forms on the learned potential PET-MAD (240 atoms): 74 s on 16 vCPUs (AMD EPYC).", "r²SCAN runs of the wide cell without a guest, in VASP, 2 runs (240 atoms): 991 to 3,933 s each on 32 vCPUs (AMD EPYC).", "r²SCAN relaxation and single point of a guest at one site, in VASP, 5 runs (240 atoms): 1,820 to 2,708 s each on 32 vCPUs (AMD EPYC, Intel Xeon).", "HSE06 single points on r²SCAN's structures, in VASP, 3 runs (240 atoms): 5,446 to 8,537 s each on 60 vCPUs (AMD EPYC, Intel Xeon).", "PBEsol search for the perfect crystal's volume, in VASP (2 atoms): 20 s on 16 vCPUs (AMD EPYC).", "PBEsol single points on r²SCAN's structures, in VASP, 3 runs (240 atoms): 419 to 662 s each on 32 vCPUs (AMD EPYC)."]}